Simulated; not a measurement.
{"material": "Pm-3m TiRu(100) on I4/mcm RbN₃(001)", "family": "metals on semiconductors and insulators", "design": {"substrate": "RbN3", "film": "TiRu", "fit": 1}, "method": "One abrupt interface between two stoichiometric slabs in vacuum, at 0 K, with the film strained to the substrate. Each crystal was relaxed beforehand in r²SCAN+rVV10 in VASP. The learned potential PET-MAD ranked its faces and endings, and with D3 chose the arrangement, and but for a ferromagnet set the film's thinning and inner displacements and each slab's far face, which DFT holds as they are. r²SCAN+rVV10 in our DFT code (PAW, 480 eV, dipole correction) relaxed up to 6 Å on each side of the interface, and the same atoms of each slab alone, for up to three pairs of endings. The values are those of the pair with the highest work of separation less what its two cuts cost in the potential. Band edges are those of the unstrained bulk crystals in HSE06, plus any spin–orbit shift from r²SCAN in VASP, lined up by the atoms' potentials in each slab's middle, and followed to the interface along any field there.", "check_against_measurements": {"summary": "The barriers were compared with published measurements on 249 pairs, whatever face was measured and with a pair's two barriers related by its measured gap, and were 0.45 eV off for electrons and 0.53 for holes (root mean square), with the largest misses on wide gaps. Their differences between two substrates under one metal beat predicting none, though for electrons only narrowly without the gaps of over 5 eV, but those between two metals on one substrate didn't: they were 0.44 eV off against 0.38, though 70% of those measured at 0.2 eV or more had the right sign. The works were compared with those of 62 pairs, mostly from liquid drops on ceramics or glass and then raised by 28% (the median by which the solid metals' calculated surface energies exceed their liquids' measured surface tensions), and were 0.76 J/m² too high on average, most of all on nitrides, SiC and diamond, and their differences were worse than predicting none (1.04 against 0.54 J/m²). The dipole is unchecked. Where two metals' barriers were calculated to differ by 0.65 eV or more, the measured difference was typically a third of that, so a ranking of metals is the calculation's, and may not hold in real contacts. The 25 electron barriers that were calculated at 0.6 eV or less, with 1.5 eV or more for holes, were 0.5 eV too low on average. About a fifth of the library was added after this comparison: most of its magnets, ordered alloys and semimetals, every crystal of over 24 atoms, and those with Pr, Nd or a noble gas. Eleven electron barriers with those metals, seven of them Cr's, were then 0.77 eV off, or 0.43 without Cr on BN, which was 2.2 eV too low. Three more were stopped unfinished.", "properties": {"electron barrier": {"bar": "missed, with an error in a change of substrate of 0.63 eV, against a bar of 0.40 and 1.31 for predicting no change", "least_change_taken_as_resolved": "0.65 eV"}, "hole barrier": {"bar": "missed, with an error in a change of substrate of 0.80 eV, against a bar of 0.40 and 1.71 for predicting no change", "least_change_taken_as_resolved": "0.8 eV"}}, "failed": {"a barrier's change between two metals on one substrate": "an error of 0.44 eV, against a bar of 0.40 and 0.38 for predicting no change", "work of separation": "an error in a change of 1.04 J/m², against a bar of 0.45 and 0.54 for predicting no change"}}, "known_limit": "An outer plane is only partly filled on RbN₃(001) (which keeps N₃ of a plane of N₆). Such a face's bare levels may be far from a real surface's, and so may the line-up where the crystals hardly bond. Against measurements of liquid metals on crystals with a gap, this method's works of separation did worse than predicting no change. They are those of ideal, clean faces, and can be many times the measured ones, above all on diamond, SiC and nitrides. Where a line on other endings gives only their values, their warnings weren't printed. Such an ending may have a field, charge in its bands, next to no gap or rearranged atoms, as about half of those in a test of junctions did.", "warnings": ["Nothing tests whether the two crystals would react, or whether this interface could be grown. Other faces, endings or oxygen contents can give very different values."], "caution": "Some of these results are doubtful; see the notes after them.", "substrate": {"formula": "RbN3", "space_group": "I4/mcm", "lattice_lengths_A": [6.255, 6.255, 7.357], "face": "(001)", "cells_in_the_ending": 1, "outer_planes_before_relaxing": "N₃, Rb₂ at 1.8 Å", "hse06_gap_eV": 5.56, "spin_orbit_coupling_included": true, "bare_ionisation_energy_eV": 6.99, "bare_electron_affinity_eV": 1.43}, "film": {"formula": "TiRu", "space_group": "Pm-3m", "lattice_lengths_A": [3.064, 3.064, 3.064], "face": "(100)", "cells_in_the_ending": 1, "outer_planes_before_relaxing": "Ti, Ru at 1.5 Å", "bare_work_function_eV": 3.95}, "fit": "4 cells of TiRu(100) on 1 of RbN₃(001), with [001] along [010], in 39.1 Å² and 72 atoms; the film is strained by +2.1% and +2.1% in the plane and −0.5% along its normal", "values": {"electron_barrier_eV": 2.46, "hole_barrier_eV": 3.1, "work_of_separation_J_per_m2": 2.14, "shortest_distance_across_A": 1.97, "interface_dipole_eV": 0.06}, "standard_errors": {}, "definitions": {"electron_barrier_eV": "The substrate's conduction edge less the Fermi level.", "hole_barrier_eV": "The Fermi level less the substrate's valence edge.", "work_of_separation_J_per_m2": "The energy to part the interface into two relaxed slabs, with the film still strained.", "shortest_distance_across_A": "The shortest distance between an atom of the substrate and one of the film.", "interface_dipole_eV": "How far joining raises the film's levels against the substrate's, from where a common vacuum level puts them."}, "search": ["the learned potential PET-MAD, with D3's dispersion, relaxed 32 placings of 4 pairs of endings, and has a work of separation of 2.31 J/m² for this one", "RbN₃ ends, before relaxing and in one cell of its face, in N₃, Rb₂ at 1.8 Å", "TiRu ends, before relaxing and in one cell of its face, in Ti, Ru at 1.5 Å"], "other_endings": ["in the same DFT with TiRu ending in Ru, Ti at 1.5 Å, which ranks 1.11 J/m² behind: electron barrier 3.18 eV, hole barrier 2.38 eV, dipole −0.58 eV and work of separation 1.04 J/m²"], "bonding": "shortest distance across 1.97 Å (Ti–N, the film's atom first); contacts within 1.17 times their covalent radii and 0.7 Å of both atoms' shortest: Ti–N 15.3 per nm² at 1.97–2.29 Å", "structure": {"cell_A": [[6.255, 0.0, 0.0], [0.0, 6.255, 0.0], [0.0, 0.0, 44.8]], "symbols": "N N N Rb Rb N N N N N N Rb Rb N N N N N N Rb Rb N N N N N N Rb Rb N N N N N N Rb Rb N N N Ru Ti Ru Ti Ru Ti Ru Ti Ru Ti Ru Ti Ru Ti Ru Ti Ru Ti Ru Ti Ru Ti Ru Ti Ru Ti Ru Ti Ru Ti Ru Ti", "substrate_atoms": 40, "positions_from_the_learned_potential_A": [[3.14, 6.25, 7.28], [2.31, 0.82, 7.28], [3.98, 5.42, 7.28], [0.01, 6.25, 8.81], [3.13, 3.13, 8.81], [0.01, 3.13, 10.72], [3.13, 6.25, 10.64], [5.43, 3.96, 10.72], [0.84, 2.29, 10.7], [2.3, 5.42, 10.65], [3.96, 0.83, 10.64], [3.13, 3.13, 12.56], [0.0, 0.0, 12.56], [3.13, 0.0, 14.4], [0.0, 3.13, 14.4], [2.29, 0.84, 14.4], [3.96, 5.42, 14.4], [5.42, 2.29, 14.4], [0.84, 3.96, 14.4], [0.0, 0.0, 16.24], [3.13, 3.13, 16.24], [0.0, 3.13, 18.08], [3.13, 0.0, 18.08], [5.42, 3.96, 18.08], [0.84, 2.29, 18.08], [2.29, 5.42, 18.08], [3.96, 0.84, 18.08], [3.12, 3.13, 19.91], [0.0, 0.0, 19.91], [3.1, 0.03, 21.84], [0.01, 3.15, 21.88], [2.26, 0.85, 21.9], [3.93, 5.46, 21.78], [5.45, 2.31, 21.84], [0.84, 3.99, 21.93], [6.13, 0.02, 23.61], [3.24, 3.17, 23.6], [3.39, 0.01, 25.56], [4.13, 5.11, 25.76], [4.09, 1.19, 25.76], [0.91, 3.14, 37.52], [5.6, 4.71, 36.33], [0.91, 3.15, 34.67], [5.6, 4.71, 33.23], [0.91, 3.14, 31.64], [5.63, 4.69, 30.17], [0.93, 3.14, 28.56], [5.45, 4.71, 27.14], [4.04, 3.14, 37.52], [2.48, 4.71, 36.33], [4.04, 3.15, 34.67], [2.47, 4.71, 33.23], [4.04, 3.14, 31.66], [2.44, 4.69, 30.16], [4.06, 3.14, 28.64], [2.62, 4.88, 27.07], [0.91, 0.02, 37.52], [5.6, 1.58, 36.33], [0.91, 0.02, 34.67], [5.6, 1.58, 33.23], [0.91, 0.01, 31.65], [5.63, 1.59, 30.17], [0.89, 0.01, 28.57], [5.44, 1.58, 27.14], [4.04, 0.02, 37.52], [2.48, 1.58, 36.33], [4.04, 0.02, 34.67], [2.47, 1.58, 33.23], [4.04, 0.01, 31.67], [2.44, 1.59, 30.16], [4.03, 0.01, 28.74], [2.6, 1.42, 27.07]], "relaxed_positions_A": [[3.14, 6.25, 7.28], [2.31, 0.82, 7.28], [3.98, 5.42, 7.28], [0.01, 6.25, 8.81], [3.13, 3.13, 8.81], [0.01, 3.13, 10.72], [3.13, 6.25, 10.64], [5.43, 3.96, 10.72], [0.84, 2.29, 10.7], [2.3, 5.42, 10.65], [3.96, 0.83, 10.64], [3.13, 3.13, 12.56], [0.0, 0.0, 12.56], [3.13, 0.0, 14.4], [0.0, 3.13, 14.4], [2.29, 0.84, 14.4], [3.96, 5.42, 14.4], [5.42, 2.29, 14.4], [0.84, 3.96, 14.4], [0.0, 0.0, 16.24], [3.13, 3.13, 16.24], [0.0, 3.13, 18.08], [3.13, 0.0, 18.08], [5.42, 3.96, 18.08], [0.84, 2.29, 18.08], [2.29, 5.42, 18.08], [3.96, 0.84, 18.08], [3.12, 3.13, 19.93], [0.01, -0.0, 19.94], [3.11, 0.03, 21.77], [0.02, 3.15, 21.8], [2.27, 0.85, 21.8], [3.95, 5.46, 21.73], [5.45, 2.31, 21.74], [0.84, 3.99, 21.86], [6.16, 0.04, 23.68], [3.24, 3.17, 23.6], [3.42, 0.01, 25.4], [4.13, 5.09, 25.72], [4.11, 1.21, 25.71], [0.9, 3.14, 37.44], [5.59, 4.7, 36.24], [0.9, 3.14, 34.59], [5.59, 4.71, 33.14], [0.9, 3.14, 31.58], [5.62, 4.69, 30.12], [0.93, 3.14, 28.5], [5.47, 4.71, 27.11], [4.03, 3.14, 37.44], [2.46, 4.7, 36.24], [4.03, 3.14, 34.59], [2.46, 4.71, 33.14], [4.03, 3.14, 31.59], [2.43, 4.69, 30.09], [4.03, 3.14, 28.58], [2.64, 4.85, 27.0], [0.9, 0.02, 37.44], [5.59, 1.58, 36.24], [0.9, 0.02, 34.59], [5.59, 1.58, 33.14], [0.9, 0.01, 31.58], [5.62, 1.59, 30.12], [0.88, 0.01, 28.51], [5.46, 1.57, 27.11], [4.03, 0.02, 37.44], [2.46, 1.58, 36.24], [4.03, 0.02, 34.59], [2.46, 1.58, 33.14], [4.03, 0.01, 31.6], [2.43, 1.59, 30.09], [4.03, 0.02, 28.67], [2.64, 1.43, 27.0]], "largest_force_eV_per_A": 0.065}, "notes_on_the_results": {"warnings": ["The interface has rearranged, moving an atom of N in RbN₃ by 1.9 Å. The work includes that, and another search could end elsewhere."]}, "run_times": ["structure search with the learned potential PET-MAD and D3 (72 atoms): 166 s on 16 vCPUs (Intel Xeon).", "r²SCAN+rVV10 potentials and edges of a bulk crystal in our DFT code (8 atoms): 7 s on 16 vCPUs (AMD EPYC).", "HSE06 band edges of a bulk crystal in our DFT code (8 atoms): 7 s on 16 vCPUs (AMD EPYC).", "r²SCAN+rVV10 relaxation of a slab in our DFT code, 5 runs (32 to 72 atoms): 54 to 489 s each on 16 vCPUs (AMD EPYC).", "r²SCAN+rVV10 single point of a slab in our DFT code, 5 runs (32 to 72 atoms): 15 to 120 s each on 16 vCPUs (AMD EPYC, Intel Xeon)."]}